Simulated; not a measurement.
{"material": "P4/nmm LaOCl(001) on P-4m2 AlGaAs₂(001) [zincblende (100)]", "family": "junctions of semiconductors and insulators", "design": {"substrate": "AlGaAs2", "film": "LaOCl", "fit": 1}, "method": "One abrupt interface between two stoichiometric slabs in vacuum, at 0 K, with the film strained to the substrate. Indices are on the axes of each space group's standard setting. Each crystal was relaxed beforehand in r²SCAN+rVV10 in VASP. The learned potential PET-MAD ranked its faces and endings, and with D3 chose the arrangement, and but for magnetic metals and some other magnets set the film's thinning and inner displacements and each slab's far face, which DFT holds as they are. r²SCAN+rVV10 in our DFT code (PAW, 480 eV, dipole correction) relaxed up to 6 Å on each side of the interface, and the same atoms of each slab alone, for up to three pairs of endings. The values are those of the pair with the highest work of separation less the cost of its two cuts, which is the potential's less what the bare slabs gain in DFT. Band edges are those of the unstrained bulk crystals in HSE06, plus any spin–orbit shift from r²SCAN in VASP, lined up by the atoms' potentials in each slab's middle, and followed to the interface along any field there.", "check_against_measurements": {"summary": "The valence offsets were compared with published measurements on 103 pairs, whatever face was measured, and the conduction offsets on 40, many of them derived from measured gaps. They were 0.91 and 0.93 eV off (root mean square). Half of the valence offsets were within 0.38 eV, but 19 missed by over 1 eV, and the worst by 3.9 eV. Sorted afterwards, those with a face that is said to be made neutral by a partly filled plane, or with a warning of a field, did no better than predicting no change, and those with a gap of over 6 eV were about 1.2 eV off. The work and the dipole are unchecked. About a fifth of the library was added after this comparison: most of its magnets, ordered alloys and semimetals, every crystal of over 24 atoms, and those with Pr, Nd or a noble gas.", "properties": {"valence offset": {"bar": "missed, with a mean error in a change of 0.92 eV, against a bar of 0.35 and 1.76 for predicting no change", "least_change_taken_as_resolved": "0.95 eV"}, "conduction offset": {"bar": "missed, with a mean error in a change of 0.70 eV, against a bar of 0.35 and 1.42 for predicting no change", "least_change_taken_as_resolved": "0.95 eV"}}}, "warnings": ["Under this face, AlGaAs₂'s ordered cell has planes with unlike shares of Ga and Al, where a random alloy's are alike. So its bare levels and the values belong to this ordering and ending, and needn't be the alloy's.", "AlGaAs₂ is a small ordered cell, which stands for a crystal whose mixed atoms are usually disordered. Its gap and band edges may differ from a random one's by a few tenths of an eV.", "Nothing tests how far the two crystals would react in time, or whether this interface could be grown. Other faces, endings or oxygen contents can give very different values."], "caution": "Some of these results are doubtful; see the notes after them.", "substrate": {"formula": "AlGaAs2", "space_group": "P-4m2", "lattice_lengths_A": [3.996, 3.996, 5.672], "face": "(001)", "cells_in_the_ending": 2, "outer_planes_before_relaxing": "Ga, As₂ at 1.4 Å, Al₂ at 2.8 Å", "on_the_relaxed_bare_face": "each element's outermost atom lies at a depth of 0.0 Å for Ga, 0.1 Å for As and 1.6 Å for Al", "hse06_gap_eV": 1.75, "r2scan_rvv10_gap_without_spin_orbit_coupling_eV": 1.46, "spin_orbit_coupling_included": true, "bare_ionisation_energy_eV": 5.21, "bare_electron_affinity_eV": 3.46}, "film": {"formula": "LaOCl", "space_group": "P4/nmm", "lattice_lengths_A": [4.099, 4.099, 6.889], "face": "(001)", "cells_in_the_ending": 1, "outer_planes_before_relaxing": "Cl, La at 1.3 Å, O₂ at 2.5 Å", "on_the_relaxed_bare_face": "each element's outermost atom lies at a depth of 0.0 Å for Cl, 1.5 Å for La and 2.7 Å for O", "note": "The lattice lengths are the unstrained crystal's, and the bare levels the strained film's.", "hse06_gap_eV": 5.6, "r2scan_rvv10_gap_without_spin_orbit_coupling_eV": 4.47, "spin_orbit_coupling_included": true, "bare_ionisation_energy_eV": 8.01, "bare_electron_affinity_eV": 2.41}, "fit": "2 cells of LaOCl(001) on 2 of AlGaAs₂(001), with [1-10] along [110], in 31.9 Å² and 68 atoms; the film is strained by −2.5% and −2.5% in the plane and +3.1% along its normal", "values": {"valence_offset_eV": -3.04, "conduction_offset_eV": 0.81, "work_of_separation_J_per_m2": 0.48, "shortest_distance_across_A": 2.81, "interface_dipole_eV": -0.24, "alignment": "straddling (type I), with the lower conduction edge in AlGaAs₂ and the higher valence edge in AlGaAs₂"}, "standard_errors": {}, "definitions": {"valence_offset_eV": "The film's valence edge less the substrate's.", "conduction_offset_eV": "The film's conduction edge less the substrate's.", "work_of_separation_J_per_m2": "The energy to part the interface into two relaxed slabs, with the film still strained.", "shortest_distance_across_A": "The shortest distance between an atom of the substrate and one of the film.", "interface_dipole_eV": "How far joining raises the film's levels against the substrate's, from where a common vacuum level puts them."}, "search": ["the learned potential PET-MAD, with D3's dispersion, relaxed 32 placings, and has a work of separation of 0.53 J/m² for this one", "AlGaAs₂(001) is made neutral by a partly filled outer plane, and ends, before relaxing and in 2 cells of its face, in Ga, As₂ at 1.4 Å, Al₂ at 2.8 Å", "LaOCl ends, before relaxing and in one cell of its face, in Cl, La at 1.3 Å, O₂ at 2.5 Å", "AlGaAs₂'s indices are on its ordered cell's axes, and its (001) is the (100) face of its parent zincblende"], "other_endings": [], "bonding": "shortest distance across 2.81 Å (Cl–Ga, the film's atom first); contacts within 1.17 times their covalent radii and 0.7 Å of both atoms' shortest: La–As 6.3 per nm² at 3.70 Å", "structure": {"cell_A": [[3.996, 3.996, 0.0], [-3.996, 3.996, 0.0], [0.0, 0.0, 56.0]], "symbols": "Ga As As Al Al As As Ga Ga As As Al Al As As Ga Ga As As Al Al As As Ga Ga As As Al Al As As Ga Cl La O O La Cl Cl La O O La Cl Cl La O O La Cl Cl La O O La Cl Cl La O O La Cl Cl La O O La Cl", "substrate_atoms": 32, "positions_from_the_learned_potential_A": [[4.0, 4.0, 7.05], [0.0, 5.71, 7.11], [-0.0, 2.28, 7.1], [-2.0, 5.99, 8.6], [2.0, 5.99, 8.6], [2.0, 3.99, 10.03], [-2.0, 3.99, 10.03], [0.0, 0.0, 11.45], [0.0, 4.0, 11.45], [0.0, 5.99, 12.87], [0.0, 2.0, 12.87], [2.0, 2.0, 14.28], [-2.0, 2.0, 14.28], [2.0, 4.0, 15.7], [-2.0, 4.0, 15.7], [0.0, 0.0, 17.12], [0.0, 4.0, 17.12], [0.0, 5.99, 18.54], [0.0, 2.0, 18.54], [2.0, 2.0, 19.96], [-2.0, 2.0, 19.96], [2.0, 4.0, 21.37], [-2.0, 4.0, 21.37], [0.0, 0.0, 22.8], [-0.0, 4.0, 22.78], [-0.0, 5.98, 24.2], [-0.0, 2.02, 24.2], [-2.0, 5.99, 25.62], [2.0, 5.99, 25.62], [2.3, 4.0, 27.08], [-2.31, 4.0, 27.08], [-0.0, 3.99, 27.32], [2.0, 4.0, 48.95], [-0.0, 2.0, 47.5], [-2.0, 2.0, 46.24], [-3.99, 4.0, 46.24], [2.0, 4.0, 44.98], [-0.0, 2.0, 43.6], [1.99, 3.99, 41.75], [-0.0, 2.0, 40.39], [1.99, 5.99, 39.13], [3.99, 4.0, 39.12], [1.99, 3.99, 37.86], [-0.0, 2.0, 36.5], [1.99, 3.99, 34.65], [-0.0, 2.0, 33.28], [-2.0, 2.0, 32.02], [0.0, 0.0, 32.0], [2.0, 3.99, 30.75], [-0.0, 2.11, 29.4], [-2.0, 4.0, 48.95], [-0.0, 5.99, 47.5], [-2.0, 5.99, 46.24], [0.0, 4.0, 46.24], [-2.0, 4.0, 44.98], [-0.0, 5.99, 43.6], [-2.0, 3.99, 41.75], [-0.0, 5.99, 40.39], [1.99, 2.0, 39.13], [-0.0, 4.0, 39.12], [-2.0, 3.99, 37.86], [-0.0, 5.99, 36.5], [-2.0, 3.99, 34.65], [-0.0, 5.99, 33.27], [-2.0, 5.99, 32.02], [0.0, 4.0, 32.03], [-2.01, 3.99, 30.75], [-0.0, 5.88, 29.4]], "relaxed_positions_A": [[4.0, 4.0, 7.05], [0.0, 5.71, 7.11], [-0.0, 2.28, 7.1], [-2.0, 5.99, 8.6], [2.0, 5.99, 8.6], [2.0, 3.99, 10.03], [-2.0, 3.99, 10.03], [0.0, 0.0, 11.45], [0.0, 4.0, 11.45], [0.0, 5.99, 12.87], [0.0, 2.0, 12.87], [2.0, 2.0, 14.28], [-2.0, 2.0, 14.28], [2.0, 4.0, 15.7], [-2.0, 4.0, 15.7], [0.0, 0.0, 17.12], [0.0, 4.0, 17.12], [0.0, 5.99, 18.54], [0.0, 2.0, 18.54], [2.0, 2.0, 19.96], [-2.0, 2.0, 19.96], [2.0, 4.0, 21.37], [-2.0, 4.0, 21.37], [-0.0, 0.0, 22.79], [-0.0, 4.0, 22.78], [-0.0, 5.98, 24.2], [-0.0, 2.01, 24.2], [-2.0, 5.99, 25.62], [2.0, 5.99, 25.62], [2.28, 4.0, 27.09], [-2.29, 4.0, 27.09], [-0.0, 4.0, 27.37], [2.0, 4.0, 48.96], [0.0, 2.0, 47.51], [-1.99, 2.0, 46.25], [-3.99, 4.0, 46.25], [2.0, 4.0, 44.99], [-0.0, 2.0, 43.61], [2.0, 4.0, 41.76], [-0.0, 2.0, 40.4], [2.0, 5.99, 39.14], [3.99, 4.0, 39.13], [2.0, 4.0, 37.88], [-0.0, 2.0, 36.51], [2.0, 4.0, 34.66], [-0.0, 2.0, 33.3], [-2.0, 2.0, 32.04], [-0.0, -0.0, 32.02], [2.0, 4.0, 30.78], [-0.0, 2.09, 29.43], [-2.0, 4.0, 48.96], [0.0, 5.99, 47.51], [-1.99, 6.0, 46.25], [0.0, 4.0, 46.25], [-2.0, 4.0, 44.99], [-0.0, 5.99, 43.61], [-2.0, 4.0, 41.76], [-0.0, 5.99, 40.4], [2.0, 2.0, 39.14], [-0.0, 4.0, 39.13], [-2.0, 4.0, 37.88], [-0.0, 5.99, 36.51], [-2.0, 4.0, 34.66], [-0.0, 5.99, 33.3], [-2.0, 5.99, 32.04], [-0.0, 4.0, 32.05], [-2.0, 4.0, 30.78], [-0.0, 5.9, 29.43]], "largest_force_eV_per_A": 0.026}, "notes_on_the_results": {"warnings": ["AlGaAs₂'s bare levels, and so the dipole, are those of its partly filled plane, and may be far from a real surface's. So may the line-up, where the crystals hardly bond.", "Alone, the slab of AlGaAs₂ has rearranged, moving an atom of Ga by 1.2 Å, much as in the joined cell. Its bare levels are that slab's, and the work is measured against it."]}, "run_times": ["structure search with the learned potential PET-MAD and D3 (68 atoms): 127 s on 16 vCPUs (Intel Xeon).", "r²SCAN+rVV10 potentials and edges of a bulk crystal in our DFT code, 2 runs (4 to 6 atoms): 6 to 7 s each on 16 vCPUs (AMD EPYC, Intel Xeon).", "HSE06 band edges of a bulk crystal in our DFT code, 2 runs (4 to 6 atoms): 8 to 9 s each on 16 vCPUs (AMD EPYC).", "r²SCAN+rVV10 relaxation of a slab in our DFT code, 3 runs (32 to 68 atoms): 18 to 135 s each on 16 vCPUs (AMD EPYC).", "r²SCAN+rVV10 single point of a slab in our DFT code, 3 runs (32 to 68 atoms): 15 to 59 s each on 16 vCPUs (AMD EPYC)."]}